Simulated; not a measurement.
{"material": "Fm-3m LuS(100) on P4₁2₁2 MgAs₄(100)", "family": "metals on semiconductors and insulators", "design": {"substrate": "MgAs4", "film": "LuS", "fit": 1}, "method": "One abrupt interface between two stoichiometric slabs in vacuum, at 0 K, with the film strained to the substrate. Indices are on the axes of each space group's standard setting. Each crystal was relaxed beforehand in r²SCAN+rVV10 in VASP. The learned potential PET-MAD ranked its faces and endings, and with D3 chose the arrangement, and but for magnetic metals and some other magnets set the film's thinning and inner displacements and each slab's far face, which DFT holds as they are. r²SCAN+rVV10 in our DFT code (PAW, 480 eV, dipole correction) relaxed up to 6 Å on each side of the interface, and the same atoms of each slab alone, for up to three pairs of endings. The values are those of the pair with the highest work of separation less the cost of its two cuts, which is the potential's less what the bare slabs gain in DFT. Band edges are those of the unstrained bulk crystals in HSE06, plus any spin–orbit shift from r²SCAN in VASP, lined up by the atoms' potentials in each slab's middle, and followed to the interface along any field there.", "check_against_measurements": {"summary": "The barriers were compared with published measurements on 249 pairs, whatever face was measured and with a pair's two barriers related by its measured gap, and were 0.45 eV off for electrons and 0.53 for holes (root mean square), with the largest misses on wide gaps. Their differences between two substrates under one metal beat predicting none, though for electrons only narrowly without the gaps of over 5 eV, but those between two metals on one substrate didn't: they were 0.44 eV off against 0.38, though 70% of those measured at 0.2 eV or more had the right sign. The works were compared with those of 62 pairs, mostly from liquid drops on ceramics or glass and then raised by 28% (the median by which the solid metals' calculated surface energies exceed their liquids' measured surface tensions), and were 0.76 J/m² too high on average, most of all on nitrides, SiC and diamond, and their differences were worse than predicting none (1.04 against 0.54 J/m²). The dipole is unchecked. Where two metals' barriers were calculated to differ by 0.65 eV or more, the measured difference was typically a third of that, so a ranking of metals is the calculation's, and may not hold in real contacts. The 25 electron barriers that were calculated at 0.6 eV or less, with 1.5 eV or more for holes, were 0.5 eV too low on average. About a fifth of the library was added after this comparison: most of its magnets, ordered alloys and semimetals, every crystal of over 24 atoms, and those with Pr, Nd or a noble gas. Eleven electron barriers with those metals, seven of them Cr's, were then 0.77 eV off, or 0.43 without Cr on BN, which was 2.2 eV too low. Three more were stopped unfinished.", "properties": {"electron barrier": {"bar": "missed, with an error in a change of substrate of 0.63 eV, against a bar of 0.40 and 1.31 for predicting no change", "least_change_taken_as_resolved": "0.65 eV"}, "hole barrier": {"bar": "missed, with an error in a change of substrate of 0.80 eV, against a bar of 0.40 and 1.71 for predicting no change", "least_change_taken_as_resolved": "0.8 eV"}}, "failed": {"a barrier's change between two metals on one substrate": "an error of 0.44 eV, against a bar of 0.40 and 0.38 for predicting no change", "work of separation": "an error in a change of 1.04 J/m², against a bar of 0.45 and 0.54 for predicting no change"}}, "known_limit": "Against measurements of liquid metals on crystals with a gap, this method's works of separation did worse than predicting no change. They are those of ideal, clean faces, and can be many times the measured ones, above all on diamond, SiC and nitrides. Where our DFT code holds a lanthanide's 4f shell in the core, it uses pslibrary's PAW files with an added f projector. That projector was set by agreement with VASP, so a repeat in VASP isn't wholly independent.", "warnings": ["The 4f electrons of Lu are held in the core, as for a trivalent atom, by pslibrary's PAW files with an added f projector that was set by agreement with VASP.", "Nothing tests how far the two crystals would react in time, or whether this interface could be grown. Other faces, endings or oxygen contents can give very different values."], "caution": "Some of these results are doubtful; see the notes after them.", "substrate": {"formula": "MgAs4", "space_group": "P4_12_12", "lattice_lengths_A": [5.401, 5.401, 15.846], "face": "(100)", "cells_in_the_ending": 1, "outer_planes_before_relaxing": "Mg, As at 0.9 Å, As₂ at 1.5 Å, As at 2.0 Å (the cut goes through a plane of As₃, and leaves it partly filled, with As)", "on_the_relaxed_bare_face": "each element's outermost atom lies at a depth of 0.0 Å for As and 0.2 Å for Mg", "hse06_gap_eV": 1.4, "r2scan_rvv10_gap_without_spin_orbit_coupling_eV": 1.08, "spin_orbit_coupling_included": true, "bare_ionisation_energy_eV": 4.85, "bare_electron_affinity_eV": 3.45}, "film": {"formula": "LuS", "space_group": "Fm-3m", "lattice_lengths_A": [5.339, 5.339, 5.339], "face": "(100)", "cells_in_the_ending": 1, "outer_planes_before_relaxing": "LuS, LuS at 2.7 Å", "on_the_relaxed_bare_face": "each element's outermost atom lies at a depth of 0.0 Å for S and 0.4 Å for Lu", "note": "The lattice lengths are the unstrained crystal's, and the bare levels the strained film's.", "bare_work_function_eV": 2.42}, "fit": "6 cells of LuS(100) on 1 of MgAs₄(100), with [001] along [010], in 85.6 Å² and 150 atoms; the film is strained by +1.1% and −1.1% in the plane and +0.2% along its normal", "values": {"electron_barrier_eV": 1.04, "hole_barrier_eV": 0.36, "work_of_separation_J_per_m2": 1.07, "shortest_distance_across_A": 2.7, "interface_dipole_eV": -2.07}, "standard_errors": {}, "definitions": {"electron_barrier_eV": "The substrate's conduction edge less the Fermi level.", "hole_barrier_eV": "The Fermi level less the substrate's valence edge.", "work_of_separation_J_per_m2": "The energy to part the interface into two relaxed slabs, with the film still strained.", "shortest_distance_across_A": "The shortest distance between an atom of the substrate and one of the film.", "interface_dipole_eV": "How far joining raises the film's levels against the substrate's, from where a common vacuum level puts them."}, "search": ["the learned potential PET-MAD, with D3's dispersion, relaxed 32 placings of 2 pairs of endings, and has a work of separation of 1.04 J/m² for this one", "MgAs₄ ends, before relaxing and in one cell of its face, in Mg, As at 0.9 Å, As₂ at 1.5 Å, As at 2.0 Å (the cut goes through a plane of As₃, and leaves it partly filled, with As)", "LuS ends, before relaxing and in one cell of its face, in LuS, LuS at 2.7 Å"], "other_endings": ["in the same DFT with MgAs₄ ending in Mg, As at 1.1 Å, As at 1.5 Å, As at 2.0 Å (the cut goes through a plane of As₂, and leaves it partly filled, with As), which ranks 0.26 J/m² behind: electron barrier 0.87 eV, hole barrier 0.54 eV, dipole −2.16 eV and work of separation 0.77 J/m², with a bare ionisation energy of 5.12 eV for MgAs₄ and Lu–As nearest across (its joined cell's furthest atom, of Mg, moved 2.51 Å; less sure, for a field in a slab, states deep in a bare slab's gap and a rearranged joined cell)"], "bonding": "shortest distance across 2.70 Å (Lu–As, the film's atom first); contacts within 1.17 times their covalent radii and 0.7 Å of both atoms' shortest: Lu–As 7.0 per nm² at 2.70–2.96 Å", "structure": {"cell_A": [[5.401, 0.0, 0.0], [0.0, 15.846, 0.0], [0.0, 0.0, 51.2]], "symbols": "Mg As As As As Mg As As As As As As As As Mg Mg As As As As As As As As Mg Mg As As As As As As As As Mg Mg As As As As As As As As Mg Mg As As As As As As As As Mg Mg As As As As As As As As Mg Mg As As As As As As As As Mg Mg As As As As As As As As Mg As As As As Mg Lu S Lu S Lu S Lu S Lu S Lu S Lu S Lu S Lu S Lu S Lu S Lu S Lu S Lu S Lu S Lu S Lu S Lu S Lu S Lu S Lu S Lu S Lu S Lu S Lu S Lu S Lu S Lu S Lu S Lu S", "substrate_atoms": 90, "positions_from_the_learned_potential_A": [[1.71, 11.59, 6.91], [3.16, 13.8, 6.71], [0.35, 0.22, 7.95], [2.86, 9.39, 7.43], [4.82, 12.49, 7.91], [1.17, 8.07, 8.97], [2.42, 14.98, 8.71], [5.26, 2.16, 9.08], [3.48, 10.89, 9.25], [4.89, 5.96, 9.39], [0.49, 13.81, 9.69], [1.85, 3.29, 9.93], [0.07, 10.02, 10.33], [3.17, 7.16, 10.6], [4.32, 0.04, 10.68], [1.68, 11.9, 11.32], [0.38, 4.74, 11.29], [2.81, 1.98, 11.73], [4.46, 8.67, 12.04], [3.26, 13.89, 12.19], [2.16, 5.94, 12.43], [0.95, 0.75, 12.67], [2.58, 9.9, 12.85], [5.04, 12.63, 13.25], [3.77, 3.96, 13.37], [1.07, 7.92, 13.94], [2.34, 15.1, 14.06], [5.28, 1.98, 14.47], [3.65, 11.14, 14.65], [4.86, 5.94, 14.88], [0.54, 13.87, 15.13], [1.75, 3.22, 15.37], [0.12, 9.9, 15.55], [3.06, 7.18, 15.95], [4.33, 0.0, 16.07], [1.63, 11.88, 16.64], [0.36, 4.71, 16.76], [2.82, 1.98, 17.17], [4.45, 8.67, 17.35], [3.24, 13.86, 17.58], [2.16, 5.94, 17.83], [0.95, 0.75, 18.07], [2.58, 9.9, 18.25], [5.04, 12.63, 18.65], [3.77, 3.96, 18.77], [1.07, 7.92, 19.34], [2.34, 15.1, 19.46], [5.28, 1.98, 19.87], [3.65, 11.14, 20.05], [4.86, 5.94, 20.28], [0.54, 13.87, 20.53], [1.75, 3.22, 20.77], [0.12, 9.9, 20.95], [3.06, 7.18, 21.35], [4.33, 0.0, 21.47], [1.63, 11.88, 22.04], [0.36, 4.71, 22.16], [2.82, 1.98, 22.57], [4.45, 8.67, 22.75], [3.24, 13.86, 22.98], [2.16, 5.94, 23.23], [0.95, 0.75, 23.47], [2.58, 9.9, 23.65], [5.04, 12.63, 24.05], [3.77, 3.96, 24.17], [1.07, 7.92, 24.74], [2.34, 15.1, 24.86], [5.28, 1.98, 25.27], [3.65, 11.14, 25.45], [4.76, 6.02, 25.7], [0.6, 13.81, 25.92], [1.72, 3.29, 26.04], [0.07, 9.89, 26.42], [2.97, 7.3, 26.82], [4.41, 15.75, 26.75], [1.7, 11.78, 27.52], [0.37, 4.78, 27.52], [2.85, 1.96, 27.71], [4.42, 8.67, 28.27], [3.42, 13.76, 28.31], [1.93, 6.18, 28.71], [1.01, 0.65, 28.53], [2.59, 9.93, 29.32], [5.19, 12.62, 29.53], [3.53, 4.15, 28.99], [2.53, 15.27, 29.94], [3.86, 3.24, 31.31], [3.86, 11.12, 30.99], [0.76, 14.17, 31.17], [4.82, 1.03, 30.52], [5.08, 15.16, 44.17], [2.38, 15.16, 44.49], [2.38, 15.16, 41.68], [5.08, 15.16, 41.61], [5.08, 15.16, 38.98], [2.38, 15.16, 38.98], [2.47, 15.16, 36.34], [5.17, 15.15, 36.32], [5.27, 15.11, 33.69], [2.6, 15.19, 33.66], [5.08, 4.6, 44.17], [2.38, 4.6, 44.49], [2.38, 4.6, 41.68], [5.08, 4.6, 41.61], [5.08, 4.6, 38.98], [2.38, 4.6, 38.98], [2.34, 4.62, 36.35], [5.03, 4.6, 36.25], [4.97, 4.54, 33.49], [2.22, 4.68, 33.7], [2.38, 1.96, 44.17], [5.08, 1.96, 44.49], [5.08, 1.96, 41.68], [2.38, 1.96, 41.61], [2.38, 1.96, 38.98], [5.08, 1.96, 38.98], [5.17, 1.95, 36.37], [2.48, 1.97, 36.24], [2.62, 2.02, 33.45], [5.35, 1.86, 33.76], [5.08, 9.88, 44.17], [2.38, 9.88, 44.49], [2.38, 9.88, 41.68], [5.08, 9.88, 41.61], [5.08, 9.88, 38.98], [2.38, 9.88, 38.98], [2.31, 9.88, 36.3], [5.0, 9.88, 36.23], [4.9, 9.89, 33.46], [2.19, 9.9, 33.56], [2.38, 7.24, 44.17], [5.08, 7.24, 44.49], [5.08, 7.24, 41.68], [2.38, 7.24, 41.61], [2.38, 7.24, 38.98], [5.08, 7.24, 38.98], [4.99, 7.24, 36.27], [2.3, 7.25, 36.3], [2.23, 7.28, 33.72], [4.94, 7.23, 33.45], [2.38, 12.52, 44.17], [5.08, 12.52, 44.49], [5.08, 12.52, 41.68], [2.38, 12.52, 41.61], [2.38, 12.52, 38.98], [5.08, 12.52, 38.98], [5.08, 12.51, 36.36], [2.38, 12.52, 36.19], [2.36, 12.54, 33.08], [5.05, 12.5, 33.73]], "relaxed_positions_A": [[1.71, 11.59, 6.91], [3.16, 13.8, 6.71], [0.35, 0.22, 7.95], [2.86, 9.39, 7.43], [4.82, 12.49, 7.91], [1.17, 8.07, 8.97], [2.42, 14.98, 8.71], [5.26, 2.16, 9.08], [3.48, 10.89, 9.25], [4.89, 5.96, 9.39], [0.49, 13.81, 9.69], [1.85, 3.29, 9.93], [0.07, 10.02, 10.33], [3.17, 7.16, 10.6], [4.32, 0.04, 10.68], [1.68, 11.9, 11.32], [0.38, 4.74, 11.29], [2.81, 1.98, 11.73], [4.46, 8.67, 12.04], [3.26, 13.89, 12.19], [2.16, 5.94, 12.43], [0.95, 0.75, 12.67], [2.58, 9.9, 12.85], [5.04, 12.63, 13.25], [3.77, 3.96, 13.37], [1.07, 7.92, 13.94], [2.34, 15.1, 14.06], [5.28, 1.98, 14.47], [3.65, 11.14, 14.65], [4.86, 5.94, 14.88], [0.54, 13.87, 15.13], [1.75, 3.22, 15.37], [0.12, 9.9, 15.55], [3.06, 7.18, 15.95], [4.33, 0.0, 16.07], [1.63, 11.88, 16.64], [0.36, 4.71, 16.76], [2.82, 1.98, 17.17], [4.45, 8.67, 17.35], [3.24, 13.86, 17.58], [2.16, 5.94, 17.83], [0.95, 0.75, 18.07], [2.58, 9.9, 18.25], [5.04, 12.63, 18.65], [3.77, 3.96, 18.77], [1.07, 7.92, 19.34], [2.34, 15.1, 19.46], [5.28, 1.98, 19.87], [3.65, 11.14, 20.05], [4.86, 5.94, 20.28], [0.54, 13.87, 20.53], [1.75, 3.22, 20.77], [0.12, 9.9, 20.95], [3.06, 7.18, 21.35], [4.33, 0.0, 21.47], [1.63, 11.88, 22.04], [0.36, 4.71, 22.16], [2.82, 1.98, 22.57], [4.45, 8.67, 22.75], [3.24, 13.86, 22.98], [2.16, 5.94, 23.23], [0.95, 0.75, 23.47], [2.58, 9.9, 23.65], [5.04, 12.63, 24.05], [3.77, 3.96, 24.17], [1.07, 7.92, 24.74], [2.34, 15.1, 24.86], [5.28, 1.98, 25.27], [3.65, 11.14, 25.45], [4.75, 6.01, 25.72], [0.6, 13.81, 25.93], [1.73, 3.29, 26.05], [0.08, 9.88, 26.43], [2.97, 7.29, 26.84], [4.4, 15.76, 26.74], [1.71, 11.76, 27.51], [0.38, 4.78, 27.53], [2.84, 1.96, 27.73], [4.42, 8.67, 28.3], [3.39, 13.75, 28.32], [1.94, 6.18, 28.73], [0.99, 0.68, 28.56], [2.57, 9.91, 29.36], [5.18, 12.62, 29.53], [3.56, 4.17, 29.01], [2.49, 15.26, 29.95], [3.78, 3.25, 31.35], [3.89, 11.1, 30.99], [0.72, 14.14, 31.19], [4.71, 1.06, 30.5], [5.09, 15.15, 44.22], [2.39, 15.15, 44.54], [2.39, 15.15, 41.72], [5.09, 15.15, 41.66], [5.09, 15.15, 39.02], [2.39, 15.15, 39.02], [2.47, 15.16, 36.36], [5.17, 15.14, 36.39], [5.26, 15.1, 33.75], [2.58, 15.16, 33.69], [5.09, 4.59, 44.22], [2.39, 4.59, 44.54], [2.39, 4.59, 41.72], [5.09, 4.59, 41.66], [5.09, 4.59, 39.02], [2.39, 4.59, 39.02], [2.34, 4.62, 36.36], [5.04, 4.59, 36.3], [4.95, 4.5, 33.52], [2.2, 4.69, 33.74], [2.39, 1.95, 44.22], [5.09, 1.95, 44.54], [5.09, 1.95, 41.72], [2.39, 1.95, 41.66], [2.39, 1.95, 39.02], [5.09, 1.95, 39.02], [5.15, 1.94, 36.37], [2.46, 1.96, 36.3], [2.6, 2.04, 33.47], [5.35, 1.85, 33.79], [5.09, 9.87, 44.22], [2.39, 9.87, 44.54], [2.39, 9.87, 41.72], [5.09, 9.87, 41.66], [5.09, 9.87, 39.02], [2.39, 9.87, 39.02], [2.31, 9.86, 36.33], [5.01, 9.87, 36.28], [4.92, 9.9, 33.49], [2.22, 9.92, 33.63], [2.39, 7.23, 44.22], [5.09, 7.23, 44.54], [5.09, 7.23, 41.72], [2.39, 7.23, 41.66], [2.39, 7.23, 39.02], [5.09, 7.23, 39.02], [5.01, 7.24, 36.29], [2.31, 7.24, 36.36], [2.26, 7.28, 33.78], [4.95, 7.22, 33.52], [2.39, 12.51, 44.22], [5.09, 12.51, 44.54], [5.09, 12.51, 41.72], [2.39, 12.51, 41.66], [2.39, 12.51, 39.02], [5.09, 12.51, 39.02], [5.08, 12.5, 36.38], [2.38, 12.51, 36.27], [2.36, 12.53, 32.95], [5.05, 12.49, 33.77]], "largest_force_eV_per_A": 0.026}, "notes_on_the_results": {"warnings": ["MgAs₄'s bare levels, and so the dipole, are those of its partly filled plane, and may be far from a real surface's. So may the line-up, where the crystals hardly bond.", "The joined cell has rearranged, moving an atom of Mg in MgAs₄ by 2.1 Å, and another search could end elsewhere."]}, "run_times": ["structure search with the learned potential PET-MAD and D3 (150 atoms): 304 s on 16 vCPUs (AMD EPYC).", "r²SCAN+rVV10 potentials and edges of a bulk crystal in our DFT code (20 atoms): 9 s on 16 vCPUs (AMD EPYC).", "HSE06 band edges of a bulk crystal in our DFT code (20 atoms): 27 s on 16 vCPUs (AMD EPYC).", "r²SCAN+rVV10 relaxation of a slab in our DFT code, 3 runs (60 to 150 atoms): 190 to 4,542 s each on 16 vCPUs (AMD EPYC).", "r²SCAN+rVV10 single point of a slab in our DFT code, 3 runs (60 to 150 atoms): 62 to 3,303 s each on 16 vCPUs (AMD EPYC).", "r²SCAN+rVV10 relaxation of a slab in our DFT code, 2 runs (90 atoms): 202 to 386 s each on 16 vCPUs (AMD EPYC).", "r²SCAN+rVV10 single point of a slab in our DFT code, 2 runs (90 atoms): 77 to 109 s each on 16 vCPUs (AMD EPYC)."]}